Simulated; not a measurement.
{"formula": "Fr3Ru2O8", "space_group": "R-3m", "property": "plasma frequency and Fermi velocity", "method": {"name": "r²SCAN", "program": "The DFT code and BoltzTraP2 26.3.1", "known_error": "In our tests on 28 metals, its plasma frequencies missed the measured ones by 13% in the median and were mostly too high, most of all in the magnets Fe and FeSn, at 1.7 and 2.6 times the measured."}, "notes": ["BoltzTraP2 interpolated the bands from 534 irreducible k-points. The sums over the Fermi surface are at 300 K, without spin–orbit coupling, averaged over magnetic domains. The plasma frequency is Drude's, unscreened. All electrons are taken to have one mean free path λ, which isn't calculated. Correlations that make electrons heavier are left out.", "These are the figures of the magnetic order that is given, and can change much with that order.", "The remaining notes are on the crystal's structure and ground state.", "Nearly all the compounds of Fr from which the hull is built are copies of like elements' compounds, so a missing competing phase is likelier than usual.", "Without a U, r²SCAN can turn an insulating oxide or halide with moments into a metal.", "The magnetic orders were compared without spin–orbit coupling, which is strong on Ru, and can change which is lowest.", "r²SCAN can give a metal moments that are too large, or that the real one lacks, and can choose the wrong order."], "caution": "The crystal's structure or ground state is in some doubt; see the notes after the results.", "values": {"plasma_frequency_eV": 0.42, "rms_fermi_velocity_1e5_m_per_s": 0.45, "resistivity_times_mean_free_path_1e-16_ohm_m2": 137, "lowest_plasma_frequency_eV": 0.39, "highest_plasma_frequency_eV": 0.46, "resistivity_times_mean_free_path_along_best_axis_1e-16_ohm_m2": 116, "resistivity_times_mean_free_path_along_worst_axis_1e-16_ohm_m2": 149, "spin_polarisation_of_current_percent": 100}, "structure": {"cell": {"a": 6.49, "c": 23.836}, "sites": [["Fr", "3a", 0, 0, 0], ["Fr", "6c", 0, 0, 0.2038], ["Ru", "6c", 0, 0, 0.408], ["O", "6c", 0, 0, 0.335], ["O", "18h", 0.1465, 0.8535, 0.567]], "relaxed_in": "r²SCAN", "starting_structure": "a guess, made by putting other elements into another crystal's structure, with its cell estimated from like compounds, by learned potentials and a fit to DFT's volumes"}, "ground_state": {"method": "r²SCAN", "program": "dft", "energy_above_hull_meV_per_atom": 0, "magnetic_order": "ferromagnetic", "kind_of_order_is_decided_in_this_method": false}, "notes_on_the_results": {"notes": ["The plasma frequency is 0.39 eV in the ab plane and 0.46 along c, with a root mean square of 0.42.", "The resistivity times λ is 149 × 10⁻¹⁶ Ω m² in the ab plane and 116 along c, with a harmonic mean of 137.", "The mean plasma frequency is 0.42 eV for the majority spin and 0.00 eV for the minority spin, which add in squares. In these sums the two spins have 0.75 and 0.00 states per eV and atom. With one relaxation time, the current's spin polarisation is 100%, in favour of the majority spin.", "The remaining notes are on the crystal's structure and ground state.", "The magnetic order is undecided, since the lowest states are too close to rank with confidence.", "A distortion to a lower symmetry strains the crystal by up to 0.3% and shifts atoms by up to 0.06 Å, which is averaged out in the structure that is given."]}, "run_times": {"this_property": ["r²SCAN single point with band energies, 5 runs (13 atoms, 320 k-points, spin-polarised): from 1.9 min (bands at 320 k-points) to 3.4 min (bands at 534 k-points) on 16 vCPUs (Intel Xeon), summing to 12 min.", "BoltzTraP2, band interpolation and Boltzmann transport, 3 runs (13 atoms, 4 bands): from 3 s (72 irreducible k-points) to 3 s (534 irreducible k-points) on 4 vCPUs (AMD EPYC), summing to 9 s.", "Together these used 3.3 vCPU-hours."]}}